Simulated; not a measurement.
{"formula": "SrInSn", "space_group": "P-6m2", "property": "orbital make-up of the electronic states", "method": {"name": "r²SCAN, with Löwdin's projections of the states", "program": "our DFT code", "known_error": "In our tests on 61 crystals, our DFT code and VASP agreed within 0.05 eV on a centre and 1 point on a share nine times in ten, but another choice of orbitals often changes a share by 10 to 60% of itself, and typically moves a centre by 0.1 eV, or by 0.3 for an early metal's d and 0.7 for a metal's p."}, "notes": ["Our DFT code projects the states on free atoms' orbitals, made orthogonal by Löwdin's method, and our own script averages over energy, so counts and shares are approximate.", "A shell's centre is the mean energy of the middle 80% of its filled states, over all its element's atoms, and its marks are the means around their 10% and 90% points. Its count includes its share of the bonds, so a formally empty shell has one too.", "Energies are from the Fermi level, and states are counted down to −17 eV. A shell may have gaps between its marks, so its centre is a mean and needn't be a level. Weight in a distant band can pull a mark far out, and the centre too.", "Densities of states are of both spins, and are converged to about 5%, except beside narrow peaks and in dips. Those at the Fermi level are averaged over about 0.1 eV, so beside a steep edge they take in its tail.", "The rest of the states lies in shells that aren't named, such as most elements' outer s, or in no orbital, as between the atoms. Most metals' empty p shells aren't projected on, so their neighbours' counts and shares take in part of that weight.", "The empty d shell of Sr is projected on for the shares, and not for the counts.", "The d shell of Sr is wide enough to take in part of the neighbours' states, so its weight at the Fermi level can be too high.", "These states are calculated without spin–orbit coupling, which would split In 5p and Sn 5p."], "caution": "The crystal's structure or ground state is in some doubt; see the notes after the results.", "values": {"filled_shells": {"In 5s": {"electrons_per_atom": 1.2, "centre_eV": -6.51, "lower_mark_eV": -9.2, "upper_mark_eV": -2.9}, "In 5p": {"electrons_per_atom": 2.5, "centre_eV": -2.9, "lower_mark_eV": -7.9, "upper_mark_eV": -0.6}, "Sn 5s": {"electrons_per_atom": 1.3, "centre_eV": -8.05, "lower_mark_eV": -9.4, "upper_mark_eV": -3.9}, "Sn 5p": {"electrons_per_atom": 3.3, "centre_eV": -2.75, "lower_mark_eV": -6.1, "upper_mark_eV": -0.9}}, "states_at_the_fermi_level_per_eV_per_atom": 0.39, "mean_states_per_eV_per_atom_in_ranges_from_the_fermi_level": {"−1.5 to 0 eV": 0.39, "−0.3 to 0 eV": 0.38, "0 to 0.3 eV": 0.46, "0 to 1.5 eV": 0.5}, "shares_at_the_fermi_level_percent": {"Sr 4d": 40, "In 5p": 24, "Sn 5p": 19, "In 5s": 7, "Sn 5s": 6, "the rest": 4}, "states_at_the_fermi_level_per_eV_per_atom_of_its_element": {"Sr 4d": 0.46, "In 5s": 0.086, "In 5p": 0.28, "Sn 5s": 0.07, "Sn 5p": 0.22}}, "structure": {"cell": {"a": 4.826, "c": 4.788}, "sites": [["Sr", "1a", 0, 0, 0], ["In", "1d", "1/3", "2/3", 0.5], ["Sn", "1f", "2/3", "1/3", 0.5]], "relaxed_in": "r²SCAN", "starting_structure": "a guess, made by putting other elements into a known structure and scaling its cell"}, "ground_state": {"method": "r²SCAN", "program": "our DFT code", "energy_above_hull_meV_per_atom": 97, "magnetic_order": "none"}, "notes_on_the_results": {"notes": ["Within 1.5 eV of the Fermi level the density of states, per eV and atom and averaged over about 0.1 eV, is highest (0.67) at the upper end of that range. Within 1.5 eV of the Fermi level it is lowest (0.30) at −0.70 eV.", "The remaining notes are on the crystal's structure and ground state.", "The crystal lies 97 meV per atom above another structure of this formula, one built by analogy with a form of SrGaSn, in space group P6_3/mmc."]}, "run_times": {"this_property": ["Our DFT code, r²SCAN single point with density of states, 2 runs (3 atoms, 648 k-points, 3,584-point k-mesh for the density of states): 46 s each on 4 vCPUs (Intel Xeon).", "Of these, the runs added for the analysis of the shells (methods run: r²SCAN) used 3.1 vCPU-minutes.", "Of these, the runs added for the analysis of the Fermi level (methods run: r²SCAN) used 3.1 vCPU-minutes.", "A calculation may also rest on runs that weren't added for it."]}}